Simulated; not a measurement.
{"material": "P4₂/mnm MgF₂(101) on P2₁/c ZrO₂(110)", "family": "junctions of semiconductors and insulators", "design": {"substrate": "ZrO2", "film": "MgF2", "fit": 1}, "method": "One abrupt interface between two stoichiometric slabs in vacuum, at 0 K, with the film strained to the substrate. Indices are on the axes of each space group's standard setting. Each crystal was relaxed beforehand in r²SCAN+rVV10 in VASP. The learned potential PET-MAD ranked its faces and endings, and with D3 chose the arrangement, and but for magnetic metals and some other magnets set the film's thinning and inner displacements and each slab's far face, which DFT holds as they are. r²SCAN+rVV10 in our DFT code (PAW, 480 eV, dipole correction) relaxed up to 6 Å on each side of the interface, and the same atoms of each slab alone, for up to three pairs of endings. The values are those of the pair with the highest work of separation less the cost of its two cuts, which is the potential's less what the bare slabs gain in DFT. Band edges are those of the unstrained bulk crystals in HSE06, plus any spin–orbit shift from r²SCAN in VASP, lined up by the atoms' potentials in each slab's middle, and followed to the interface along any field there.", "check_against_measurements": {"summary": "The valence offsets were compared with published measurements on 103 pairs, whatever face was measured, and the conduction offsets on 40, many of them derived from measured gaps. They were 0.91 and 0.93 eV off (root mean square). Half of the valence offsets were within 0.38 eV, but 19 missed by over 1 eV, and the worst by 3.9 eV. Sorted afterwards, those with a face that is said to be made neutral by a partly filled plane, or with a warning of a field, did no better than predicting no change, and those with a gap of over 6 eV were about 1.2 eV off. The work and the dipole are unchecked. About a fifth of the library was added after this comparison: most of its magnets, ordered alloys and semimetals, every crystal of over 24 atoms, and those with Pr, Nd or a noble gas.", "properties": {"valence offset": {"bar": "missed, with a mean error in a change of 0.92 eV, against a bar of 0.35 and 1.76 for predicting no change", "least_change_taken_as_resolved": "0.95 eV"}, "conduction offset": {"bar": "missed, with a mean error in a change of 0.70 eV, against a bar of 0.35 and 1.42 for predicting no change", "least_change_taken_as_resolved": "0.95 eV"}}}, "warnings": ["Nothing tests how far the two crystals would react in time, or whether this interface could be grown. Other faces, endings or oxygen contents can give very different values."], "caution": "Some of these results are doubtful; see the notes after them.", "substrate": {"formula": "ZrO2", "space_group": "P2_1/c", "lattice_lengths_A": [5.141, 5.22, 5.318], "face": "(110)", "cells_in_the_ending": 1, "outer_planes_before_relaxing": "ZrO₃, Zr at 0.5 Å, O at 0.8 Å, O at 1.5 Å", "on_the_relaxed_bare_face": "each element's outermost atom lies at a depth of 0.0 Å for O and 0.4 Å for Zr", "hse06_gap_eV": 5.2, "r2scan_rvv10_gap_without_spin_orbit_coupling_eV": 4.13, "spin_orbit_coupling_included": true, "bare_ionisation_energy_eV": 6.92, "bare_electron_affinity_eV": 1.72}, "film": {"formula": "MgF2", "space_group": "P4_2/mnm", "lattice_lengths_A": [4.586, 4.586, 3.027], "face": "(101)", "cells_in_the_ending": 1, "outer_planes_before_relaxing": "F₂, Mg₂ at 0.8 Å, F₂ at 1.5 Å, F₂ at 2.5 Å", "on_the_relaxed_bare_face": "each element's outermost atom lies at a depth of 0.0 Å for F and 0.8 Å for Mg", "note": "The lattice lengths are the unstrained crystal's, and the bare levels the strained film's.", "hse06_gap_eV": 9.63, "r2scan_rvv10_gap_without_spin_orbit_coupling_eV": 8.14, "spin_orbit_coupling_included": false, "bare_ionisation_energy_eV": 10.59, "bare_electron_affinity_eV": 0.96}, "fit": "3 cells of MgF₂(101) on 2 of ZrO₂(110), with [1-1-1] along [1-10], in 77.4 Å² and 264 atoms; the film is strained by +3.8% and −1.4% in the plane and −0.8% along its normal", "values": {"valence_offset_eV": -2.94, "conduction_offset_eV": 1.49, "work_of_separation_J_per_m2": 1.23, "shortest_distance_across_A": 1.95, "interface_dipole_eV": 0.73, "alignment": "straddling (type I), with the lower conduction edge in ZrO₂ and the higher valence edge in ZrO₂"}, "standard_errors": {}, "definitions": {"valence_offset_eV": "The film's valence edge less the substrate's.", "conduction_offset_eV": "The film's conduction edge less the substrate's.", "work_of_separation_J_per_m2": "The energy to part the interface into two relaxed slabs, with the film still strained.", "shortest_distance_across_A": "The shortest distance between an atom of the substrate and one of the film.", "interface_dipole_eV": "How far joining raises the film's levels against the substrate's, from where a common vacuum level puts them."}, "search": ["the learned potential PET-MAD, with D3's dispersion, relaxed 32 placings, and has a work of separation of 1.26 J/m² for this one", "ZrO₂ ends, before relaxing and in one cell of its face, in ZrO₃, Zr at 0.5 Å, O at 0.8 Å, O at 1.5 Å", "MgF₂ ends, before relaxing and in one cell of its face, in F₂, Mg₂ at 0.8 Å, F₂ at 1.5 Å, F₂ at 2.5 Å"], "other_endings": [], "bonding": "shortest distance across 1.95 Å (Mg–O, the film's atom first); contacts within 1.17 times their covalent radii and 0.7 Å of both atoms' shortest: Mg–O 6.5 per nm² at 1.95–2.23 Å, F–Zr 7.7 per nm² at 2.11–2.27 Å", "structure": {"cell_A": [[-0.831, 7.28, 0.0], [-10.636, 0.0, 0.0], [0.0, 0.0, 50.4]], "symbols": "O O O Zr Zr O O Zr Zr O O O O O O Zr Zr O O Zr Zr O O O O O O Zr Zr O O Zr Zr O O O O O O Zr Zr O O Zr Zr O O O O O O Zr Zr O O Zr Zr O O O O O O Zr Zr O O Zr Zr O O O O O O Zr Zr O O Zr Zr O O O O O O Zr Zr O O Zr Zr O O O O O O Zr Zr O O Zr Zr O O O O O O Zr Zr O O Zr Zr O O O F F Mg Mg F F F F Mg Mg F F F F Mg Mg F F F F Mg Mg F F F F Mg Mg F F F F Mg Mg F F F F Mg Mg F F F F Mg Mg F F F F Mg Mg F F F F Mg Mg F F F F Mg Mg F F F F Mg Mg F F F F Mg Mg F F F F Mg Mg F F F F Mg Mg F F F F Mg Mg F F F F Mg Mg F F F F Mg Mg F F F F Mg Mg F F F F Mg Mg F F F F Mg Mg F F F F Mg Mg F F F F Mg Mg F F F F Mg Mg F F", "substrate_atoms": 120, "positions_from_the_learned_potential_A": [[-2.54, 4.17, 6.63], [-5.06, 4.27, 6.69], [-2.24, 7.17, 6.76], [-3.88, 2.59, 7.01], [-3.78, 5.93, 7.13], [-4.01, 0.49, 6.97], [-10.88, 2.27, 8.13], [-1.21, 4.09, 8.26], [-0.38, 0.22, 8.41], [-2.88, 2.71, 8.66], [-5.26, 5.82, 8.72], [-2.62, 5.72, 8.84], [-1.58, 0.65, 10.19], [-4.23, 0.74, 10.27], [-1.22, 3.64, 10.36], [-3.87, 6.25, 10.5], [-2.95, 2.4, 10.7], [-3.88, 4.22, 10.94], [-5.62, 5.97, 11.67], [-0.36, 0.51, 11.98], [-5.62, 3.96, 12.17], [-2.96, 6.59, 12.28], [-4.39, 2.19, 12.39], [-1.73, 2.24, 12.44], [-1.59, 4.42, 13.83], [-4.25, 4.47, 13.89], [-0.36, 0.07, 13.99], [-3.02, 2.69, 14.1], [-2.96, 6.15, 14.29], [-3.02, 0.69, 14.6], [-4.79, 2.43, 15.31], [-5.68, 4.26, 15.62], [-4.79, 0.43, 15.81], [-2.13, 3.06, 15.92], [-4.39, 5.93, 16.02], [-1.73, 5.98, 16.08], [-0.76, 0.88, 17.47], [-3.42, 0.94, 17.52], [-5.68, 3.81, 17.63], [-3.02, 6.44, 17.74], [-2.13, 2.61, 17.93], [-3.02, 4.44, 18.24], [-4.79, 6.18, 18.93], [-4.87, 0.71, 19.23], [-4.77, 4.15, 19.42], [-2.14, 6.82, 19.56], [-3.57, 2.36, 19.66], [-0.9, 2.48, 19.73], [-0.72, 4.69, 21.08], [-3.37, 4.6, 21.07], [-4.89, 0.29, 21.26], [-2.11, 2.95, 21.46], [-2.09, 6.34, 21.6], [-2.13, 0.93, 21.89], [-3.86, 2.65, 22.68], [-4.84, 4.46, 22.73], [-3.89, 0.57, 22.93], [-1.29, 3.51, 23.26], [-3.57, 6.05, 23.05], [-0.87, 6.34, 23.39], [-7.86, 4.17, 6.63], [-10.38, 4.27, 6.69], [-7.55, 7.17, 6.76], [-9.2, 2.59, 7.01], [-9.1, 5.93, 7.13], [-9.33, 0.49, 6.97], [-5.56, 2.27, 8.13], [-6.53, 4.09, 8.26], [-5.7, 0.22, 8.41], [-8.2, 2.71, 8.66], [-10.58, 5.82, 8.72], [-7.94, 5.72, 8.84], [-6.9, 0.65, 10.19], [-9.55, 0.74, 10.27], [-6.54, 3.64, 10.36], [-9.19, 6.25, 10.5], [-8.27, 2.4, 10.7], [-9.2, 4.22, 10.94], [-10.94, 5.97, 11.67], [-5.68, 0.51, 11.98], [-10.94, 3.96, 12.17], [-8.28, 6.59, 12.28], [-9.71, 2.19, 12.39], [-7.05, 2.24, 12.44], [-6.91, 4.42, 13.83], [-9.57, 4.47, 13.89], [-5.68, 0.07, 13.99], [-8.34, 2.69, 14.1], [-8.28, 6.15, 14.29], [-8.34, 0.69, 14.6], [-10.11, 2.43, 15.31], [-11.0, 4.26, 15.62], [-10.11, 0.43, 15.81], [-7.45, 3.06, 15.92], [-9.71, 5.93, 16.02], [-7.05, 5.98, 16.08], [-6.08, 0.88, 17.47], [-8.74, 0.94, 17.52], [-10.99, 3.81, 17.63], [-8.34, 6.44, 17.74], [-7.45, 2.61, 17.93], [-8.34, 4.44, 18.24], [-10.13, 6.18, 18.91], [-10.17, 0.73, 19.25], [-10.1, 4.18, 19.42], [-7.48, 6.81, 19.59], [-8.88, 2.41, 19.66], [-6.23, 2.46, 19.73], [-6.05, 4.68, 21.06], [-8.72, 4.71, 21.15], [-10.13, 0.3, 21.25], [-7.51, 2.94, 21.4], [-7.44, 6.38, 21.7], [-7.53, 0.92, 21.92], [-9.27, 2.69, 22.68], [-10.16, 4.55, 22.81], [-9.31, 0.65, 23.08], [-6.68, 3.46, 23.17], [-8.88, 6.11, 23.33], [-6.02, 6.22, 23.46], [-6.98, 4.55, 43.77], [-5.79, 7.17, 43.74], [-4.83, 1.63, 42.97], [-5.48, 5.42, 42.98], [-3.72, 6.27, 42.3], [-4.86, 3.61, 42.3], [-6.07, 5.97, 41.2], [-4.09, 1.34, 41.19], [-7.88, 5.65, 40.49], [-4.43, 6.83, 40.48], [-2.0, 0.45, 39.72], [-3.97, 5.07, 39.73], [-4.36, 0.13, 38.73], [-7.04, 5.22, 38.73], [-6.97, 7.08, 37.97], [-2.73, 1.02, 37.96], [-4.93, 4.33, 37.2], [-3.08, 6.53, 37.2], [-3.45, 1.6, 36.22], [-6.13, 6.69, 36.22], [-5.23, 1.28, 35.46], [-5.65, 4.92, 35.46], [-4.02, 5.8, 34.69], [-5.16, 3.14, 34.7], [-6.37, 5.5, 33.72], [-4.39, 0.88, 33.71], [-8.15, 5.18, 32.95], [-4.74, 6.39, 32.95], [-3.11, 7.27, 32.19], [-4.26, 4.62, 32.19], [-5.46, 6.98, 31.21], [-7.31, 4.78, 31.2], [-7.24, 6.65, 30.44], [-3.0, 0.58, 30.44], [-5.2, 3.85, 29.6], [-3.38, 6.07, 29.63], [-3.74, 1.23, 28.67], [-6.41, 6.23, 28.73], [-5.64, 0.8, 27.99], [-6.05, 4.5, 27.88], [-4.4, 5.33, 27.13], [-1.56, 0.2, 27.1], [-6.87, 5.22, 26.05], [-4.7, 0.37, 26.42], [-4.28, 2.2, 25.67], [-5.19, 6.01, 25.42], [-2.91, 0.43, 24.86], [-4.64, 4.11, 24.88], [-3.15, 2.12, 43.77], [-1.97, 4.74, 43.74], [-1.84, 6.48, 42.97], [-1.66, 3.0, 42.98], [-10.53, 3.84, 42.3], [-1.04, 1.18, 42.3], [-2.25, 3.54, 41.2], [-1.1, 6.2, 41.19], [-4.05, 3.22, 40.49], [-0.61, 4.41, 40.48], [-9.65, 5.3, 39.72], [-10.78, 2.64, 39.73], [-1.37, 4.99, 38.73], [-3.22, 2.79, 38.73], [-3.15, 4.66, 37.97], [-10.38, 5.87, 37.96], [-1.11, 1.9, 37.2], [-9.89, 4.1, 37.2], [-11.1, 6.46, 36.22], [-2.31, 4.26, 36.22], [-2.24, 6.13, 35.46], [-1.83, 2.49, 35.46], [-10.84, 3.37, 34.69], [-1.34, 0.72, 34.7], [-2.55, 3.08, 33.72], [-1.4, 5.73, 33.71], [-4.33, 2.75, 32.95], [-0.92, 3.96, 32.95], [-9.93, 4.85, 32.19], [-0.43, 2.19, 32.19], [-1.64, 4.55, 31.21], [-3.49, 2.35, 31.2], [-3.42, 4.22, 30.44], [-10.65, 5.43, 30.44], [-1.36, 1.42, 29.69], [-10.17, 3.65, 29.66], [-0.79, 5.99, 28.7], [-2.57, 3.78, 28.66], [-2.55, 5.62, 27.86], [-1.97, 2.0, 27.95], [-0.38, 2.87, 27.1], [-9.21, 5.16, 27.32], [-2.58, 2.62, 26.18], [-1.91, 5.14, 25.98], [-1.66, 6.95, 25.24], [-0.99, 3.35, 25.26], [-9.98, 4.4, 24.93], [-0.18, 1.43, 24.58], [-10.8, 6.97, 43.77], [-8.78, 2.31, 43.74], [-8.65, 4.06, 42.97], [-8.47, 0.57, 42.98], [-6.71, 1.41, 42.3], [-8.68, 6.04, 42.3], [-9.07, 1.12, 41.2], [-7.91, 3.77, 41.19], [-0.23, 0.79, 40.49], [-7.42, 1.98, 40.48], [-5.82, 2.88, 39.72], [-6.96, 0.22, 39.73], [-8.18, 2.56, 38.73], [-10.03, 0.36, 38.73], [-9.96, 2.23, 37.97], [-6.56, 3.44, 37.96], [-8.75, 6.76, 37.2], [-6.07, 1.67, 37.2], [-7.28, 4.03, 36.22], [-9.12, 1.84, 36.22], [-9.06, 3.7, 35.46], [-8.64, 0.06, 35.46], [-7.01, 0.95, 34.69], [-8.99, 5.57, 34.7], [-9.36, 0.65, 33.72], [-8.22, 3.31, 33.71], [-0.5, 0.32, 32.95], [-7.73, 1.54, 32.95], [-6.11, 2.42, 32.19], [-8.08, 7.04, 32.19], [-8.45, 2.12, 31.21], [-11.13, 7.21, 31.2], [-10.23, 1.8, 30.44], [-6.83, 3.01, 30.44], [-9.05, 6.36, 29.72], [-6.38, 1.23, 29.7], [-7.54, 3.57, 28.74], [-9.42, 1.4, 28.66], [-9.27, 3.28, 27.85], [-9.83, 6.92, 27.97], [-7.31, 0.21, 27.12], [-5.63, 2.69, 26.97], [-10.49, 6.89, 26.07], [-8.26, 2.92, 26.26], [-8.71, 6.05, 25.56], [-7.09, 2.58, 24.86], [-5.41, 1.5, 24.35], [-7.95, 0.91, 24.68]], "relaxed_positions_A": [[-2.54, 4.17, 6.63], [-5.06, 4.27, 6.69], [-2.24, 7.17, 6.76], [-3.88, 2.59, 7.01], [-3.78, 5.93, 7.13], [-4.01, 0.49, 6.97], [-10.88, 2.27, 8.13], [-1.21, 4.09, 8.26], [-0.38, 0.22, 8.41], [-2.88, 2.71, 8.66], [-5.26, 5.82, 8.72], [-2.62, 5.72, 8.84], [-1.58, 0.65, 10.19], [-4.23, 0.74, 10.27], [-1.22, 3.64, 10.36], [-3.87, 6.25, 10.5], [-2.95, 2.4, 10.7], [-3.88, 4.22, 10.94], [-5.62, 5.97, 11.67], [-0.36, 0.51, 11.98], [-5.62, 3.96, 12.17], [-2.96, 6.59, 12.28], [-4.39, 2.19, 12.39], [-1.73, 2.24, 12.44], [-1.59, 4.42, 13.83], [-4.25, 4.47, 13.89], [-0.36, 0.07, 13.99], [-3.02, 2.69, 14.1], [-2.96, 6.15, 14.29], [-3.02, 0.69, 14.6], [-4.79, 2.43, 15.31], [-5.68, 4.26, 15.62], [-4.79, 0.43, 15.81], [-2.13, 3.06, 15.92], [-4.39, 5.93, 16.02], [-1.73, 5.98, 16.08], [-0.76, 0.88, 17.47], [-3.42, 0.94, 17.52], [-5.68, 3.81, 17.63], [-3.02, 6.44, 17.74], [-2.13, 2.61, 17.93], [-3.02, 4.44, 18.24], [-4.8, 6.17, 18.93], [-4.87, 0.71, 19.23], [-4.77, 4.15, 19.42], [-2.14, 6.81, 19.57], [-3.56, 2.36, 19.66], [-0.9, 2.48, 19.73], [-0.73, 4.69, 21.08], [-3.39, 4.63, 21.09], [-4.89, 0.28, 21.25], [-2.12, 2.95, 21.46], [-2.1, 6.34, 21.61], [-2.15, 0.92, 21.87], [-3.87, 2.65, 22.68], [-4.84, 4.47, 22.73], [-3.9, 0.57, 22.93], [-1.29, 3.49, 23.26], [-3.56, 6.06, 23.13], [-0.86, 6.34, 23.39], [-7.86, 4.17, 6.63], [-10.38, 4.27, 6.69], [-7.55, 7.17, 6.76], [-9.2, 2.59, 7.01], [-9.1, 5.93, 7.13], [-9.33, 0.49, 6.97], [-5.56, 2.27, 8.13], [-6.53, 4.09, 8.26], [-5.7, 0.22, 8.41], [-8.2, 2.71, 8.66], [-10.58, 5.82, 8.72], [-7.94, 5.72, 8.84], [-6.9, 0.65, 10.19], [-9.55, 0.74, 10.27], [-6.54, 3.64, 10.36], [-9.19, 6.25, 10.5], [-8.27, 2.4, 10.7], [-9.2, 4.22, 10.94], [-10.94, 5.97, 11.67], [-5.68, 0.51, 11.98], [-10.94, 3.96, 12.17], [-8.28, 6.59, 12.28], [-9.71, 2.19, 12.39], [-7.05, 2.24, 12.44], [-6.91, 4.42, 13.83], [-9.57, 4.47, 13.89], [-5.68, 0.07, 13.99], [-8.34, 2.69, 14.1], [-8.28, 6.15, 14.29], [-8.34, 0.69, 14.6], [-10.11, 2.43, 15.31], [-11.0, 4.26, 15.62], [-10.11, 0.43, 15.81], [-7.45, 3.06, 15.92], [-9.71, 5.93, 16.02], [-7.05, 5.98, 16.08], [-6.08, 0.88, 17.47], [-8.74, 0.94, 17.52], [-10.99, 3.81, 17.63], [-8.34, 6.44, 17.74], [-7.45, 2.61, 17.93], [-8.34, 4.44, 18.24], [-10.13, 6.17, 18.91], [-10.17, 0.72, 19.25], [-10.1, 4.18, 19.42], [-7.49, 6.81, 19.59], [-8.88, 2.4, 19.66], [-6.22, 2.46, 19.73], [-6.06, 4.68, 21.06], [-8.73, 4.71, 21.14], [-10.14, 0.3, 21.25], [-7.51, 2.94, 21.39], [-7.45, 6.37, 21.69], [-7.53, 0.92, 21.91], [-9.27, 2.69, 22.68], [-10.16, 4.54, 22.81], [-9.31, 0.65, 23.07], [-6.68, 3.46, 23.17], [-8.88, 6.1, 23.33], [-6.02, 6.21, 23.46], [-6.96, 4.54, 43.77], [-5.78, 7.16, 43.75], [-4.82, 1.62, 42.98], [-5.47, 5.42, 42.98], [-3.71, 6.26, 42.3], [-4.85, 3.6, 42.3], [-6.06, 5.96, 41.21], [-4.08, 1.33, 41.2], [-7.87, 5.64, 40.49], [-4.42, 6.83, 40.49], [-1.99, 0.44, 39.72], [-3.96, 5.06, 39.73], [-4.35, 0.12, 38.73], [-7.03, 5.21, 38.73], [-6.96, 7.08, 37.97], [-2.72, 1.01, 37.97], [-4.92, 4.32, 37.2], [-3.07, 6.52, 37.21], [-3.44, 1.6, 36.23], [-6.12, 6.68, 36.22], [-5.22, 1.27, 35.46], [-5.64, 4.91, 35.46], [-4.01, 5.79, 34.7], [-5.15, 3.14, 34.7], [-6.36, 5.5, 33.72], [-4.38, 0.87, 33.71], [-8.14, 5.17, 32.95], [-4.73, 6.38, 32.95], [-3.1, 7.27, 32.19], [-4.25, 4.61, 32.19], [-5.45, 6.97, 31.21], [-7.3, 4.77, 31.21], [-7.23, 6.64, 30.45], [-2.99, 0.57, 30.45], [-5.18, 3.84, 29.6], [-3.38, 6.07, 29.63], [-3.72, 1.22, 28.66], [-6.4, 6.21, 28.73], [-5.62, 0.79, 27.97], [-6.03, 4.47, 27.88], [-4.4, 5.3, 27.11], [-1.57, 0.2, 27.07], [-6.88, 5.19, 26.06], [-4.68, 0.32, 26.39], [-4.23, 2.14, 25.64], [-5.23, 5.95, 25.41], [-2.89, 0.65, 24.82], [-4.66, 4.08, 24.87], [-3.14, 2.11, 43.77], [-1.96, 4.73, 43.75], [-1.83, 6.47, 42.98], [-1.65, 2.99, 42.98], [-10.52, 3.83, 42.3], [-1.03, 1.18, 42.3], [-2.24, 3.54, 41.21], [-1.09, 6.19, 41.2], [-4.04, 3.21, 40.49], [-0.6, 4.4, 40.49], [-9.64, 5.29, 39.72], [-10.77, 2.64, 39.73], [-1.36, 4.98, 38.73], [-3.21, 2.78, 38.73], [-3.14, 4.65, 37.97], [-10.37, 5.86, 37.97], [-1.1, 1.89, 37.2], [-9.88, 4.09, 37.21], [-11.09, 6.45, 36.23], [-2.3, 4.25, 36.22], [-2.23, 6.12, 35.46], [-1.82, 2.48, 35.46], [-10.83, 3.37, 34.7], [-1.33, 0.71, 34.7], [-2.54, 3.07, 33.72], [-1.39, 5.73, 33.71], [-4.32, 2.74, 32.95], [-0.91, 3.95, 32.95], [-9.92, 4.84, 32.19], [-0.42, 2.18, 32.19], [-1.63, 4.54, 31.21], [-3.48, 2.35, 31.21], [-3.41, 4.21, 30.45], [-10.64, 5.43, 30.45], [-1.35, 1.41, 29.69], [-10.16, 3.64, 29.66], [-0.79, 5.99, 28.7], [-2.55, 3.78, 28.68], [-2.54, 5.61, 27.85], [-1.95, 2.0, 27.95], [-0.36, 2.85, 27.09], [-9.21, 5.15, 27.31], [-2.6, 2.7, 26.24], [-1.91, 5.15, 25.97], [-1.65, 6.96, 25.22], [-1.0, 3.34, 25.26], [-9.99, 4.39, 24.92], [-0.17, 1.43, 24.58], [-10.79, 6.97, 43.77], [-8.77, 2.31, 43.75], [-8.64, 4.05, 42.98], [-8.46, 0.56, 42.98], [-6.7, 1.4, 42.3], [-8.67, 6.03, 42.3], [-9.06, 1.11, 41.21], [-7.9, 3.76, 41.2], [-0.22, 0.79, 40.49], [-7.41, 1.97, 40.49], [-5.81, 2.87, 39.72], [-6.95, 0.21, 39.73], [-8.17, 2.55, 38.73], [-10.02, 0.35, 38.73], [-9.95, 2.22, 37.97], [-6.55, 3.44, 37.97], [-8.74, 6.75, 37.2], [-6.06, 1.66, 37.21], [-7.27, 4.02, 36.23], [-9.11, 1.83, 36.22], [-9.05, 3.7, 35.46], [-8.63, 0.06, 35.46], [-7.0, 0.94, 34.7], [-8.98, 5.56, 34.7], [-9.35, 0.64, 33.72], [-8.21, 3.3, 33.71], [-0.49, 0.31, 32.95], [-7.72, 1.53, 32.95], [-6.1, 2.41, 32.19], [-8.07, 7.04, 32.19], [-8.44, 2.11, 31.21], [-11.12, 7.2, 31.21], [-10.22, 1.79, 30.45], [-6.82, 3.0, 30.45], [-9.04, 6.35, 29.72], [-6.37, 1.22, 29.69], [-7.53, 3.56, 28.74], [-9.41, 1.39, 28.66], [-9.26, 3.28, 27.85], [-9.82, 6.91, 27.96], [-7.29, 0.19, 27.11], [-5.58, 2.65, 26.97], [-10.49, 6.89, 26.07], [-8.23, 2.9, 26.27], [-8.71, 6.05, 25.55], [-7.08, 2.57, 24.85], [-5.43, 1.48, 24.34], [-7.95, 0.9, 24.67]], "largest_force_eV_per_A": 0.067}, "notes_on_the_results": {"warnings": ["The joined cell has rearranged, moving an atom of Mg in MgF₂ by 1.8 Å, and another search could end elsewhere."]}, "run_times": ["structure search with the learned potential PET-MAD and D3 (264 atoms): 745 s on 16 vCPUs (AMD EPYC).", "r²SCAN+rVV10 potentials and edges of a bulk crystal in our DFT code, 2 runs (6 to 12 atoms): 3 to 6 s each on 16 vCPUs (AMD EPYC).", "HSE06 band edges of a bulk crystal in our DFT code, 2 runs (6 to 12 atoms): 5 to 7 s each on 16 vCPUs (AMD EPYC, Intel Xeon).", "r²SCAN+rVV10 relaxation of a slab in our DFT code, 3 runs (120 to 264 atoms): 41 to 498 s each on 16 vCPUs (AMD EPYC).", "r²SCAN+rVV10 single point of a slab in our DFT code, 3 runs (120 to 264 atoms): 47 to 279 s each on 16 vCPUs (AMD EPYC)."]}